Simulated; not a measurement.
{"formula": "Hf5Mn4Ga", "space_group": "P4/mmm", "property": "altermagnetism and spin splitting", "method": {"name": "r²SCAN", "program": "dft", "known_error": "Its classing of a given order agreed with a second analysis for all 137 antiferromagnets in our tests, so it is as sure as the calculated order and structure."}, "notes": ["The values leave out spin–orbit coupling.", "The remaining notes are on the crystal's structure and ground state.", "r²SCAN can give a metal moments that are too large, or that the real one lacks, and can choose the wrong order.", "r²SCAN's large moments on Mn made several metals' volumes over 5% too large in our tests."], "caution": "The crystal's structure or ground state is in some doubt; see the notes after the results.", "structure": {"cell": {"a": 3.216, "c": 16.252}, "sites": [["Hf", "1a", 0, 0, 0], ["Hf", "2g", 0, 0, 0.2087], ["Hf", "2g", 0, 0, 0.394], ["Mn", "2h", 0.5, 0.5, 0.1021], ["Mn", "2h", 0.5, 0.5, 0.3034], ["Ga", "1d", 0.5, 0.5, 0.5]], "relaxed_in": "r²SCAN", "starting_structure": "a guess, made by putting other elements into a known structure and scaling its cell"}, "values": {"is_altermagnet": false, "largest_spin_moment_within_a_sphere_μB": 3.06}, "ground_state": {"method": "r²SCAN", "program": "dft", "energy_above_hull_meV_per_atom": 133, "magnetic_order": "antiferromagnetic"}, "notes_on_the_results": {"notes": ["In the calculated order, spins are parallel out to 3.22 Å, and opposed in all of the Mn1–Mn1 pairs at 3.32 Å and in none at 4.55 Å. An element's sites are numbered as they come in the structure. The real crystal's pattern can be another.", "It isn't an altermagnet, since an inversion takes one spin's atoms to the other's, which makes the two spins' bands the same at every k-point. None of the orders that were searched is one.", "The remaining notes are on the crystal's structure and ground state.", "Against the structure on which the magnetic orders were first compared, the lowest one's relaxation strains the crystal by up to 2.3% and shifts atoms by up to 0.10 Å."]}}